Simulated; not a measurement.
{"subject": "Diffusion of C along the Σ9 (111)/(-1-15)[1-10] asymmetric tilt boundary of Cu (fcc)", "series": ["Solutes and the host's own atoms diffusing along the Σ9 (111)/(-1-15)[1-10] asymmetric tilt boundary of Cu (fcc), in which the moving element changes", "Diffusion of C along grain boundaries of Cu (fcc), in which the boundary changes", "Diffusion of C along the Σ9 (111)/(-1-15)[1-10] asymmetric tilt boundary of metals, in which the host changes"], "method": "Plane-wave PAW r²SCAN, at a cutoff of 450 eV, with no spin–orbit coupling, zero-point energy, tunnelling or entropy. The periodic cell has 216 sites and one defect, 7.6 Å from its images. Its size is fixed, as are the atoms at its second boundary, 13.3 Å away on one side and 11.8 Å on the other side. The perfect crystal's cell has 108 sites, and meshes that are about as dense. A learned potential proposed the defect's forms and the hops between them, some of several atoms at once, within about 4.5 Å of the boundary. An optimiser of ours then relaxed on r²SCAN's forces the forms that might be lowest, and the forms and saddles of the lowest routes, aiming at 0.03 eV/Å, on 3 k-points and with a Gaussian smearing of 0.25 eV. Those runs had no spin. Hops in which atoms pass from site to site in a ring round the cell were left out. Each relaxed hop was traced from end to end, in steps that move no atom by more than about 1 Å, so a short one may have no points but its ends and its top. No frequencies were calculated. Each energy is a single point on 24 k-points, with a search for lower electronic states, extrapolated from a smearing of 0.15 eV. There the program solves a few k-points and interpolates to the rest, and the search's trials take a coarser mesh. The other methods are such single points on r²SCAN's deciding structures, on 24 k-points, scaled to their own volume of Cu: PBEsol (390 eV, lengths × 0.9964) and RPBE (390 eV, lengths × 1.0269). Lengths, charges and moments are r²SCAN's. A route is a chain of hops that carries C on without end, at least partly along the named direction, and its migration barrier is its highest point over that defect's lowest form. Each activation energy counts from the lowest state in its own cell, so where the boundary binds the mover it can have a higher one than the crystal and still carry more. An activation energy adds the cost of forming that defect from the lowest state of C in the same cell, with the host's atoms taken from or given to the perfect crystal. C was made to travel only as an interstitial.", "known_errors": "In random cases without a gap, a second search, twice as hard and on another potential, changed the easiest direction's value by 0.03 eV on average (2% of the mean value), and by over 0.1 eV in 4 of 32, and the other direction's by 0.02 eV on average (1% of the mean value), and by over 0.1 eV in 3 of 32. In tests, mostly of metals' grain boundaries, a new search in a cell of about twice the area changed the easiest direction's value by 0.15 eV on average (8% of the mean value), and by over 0.1 eV in 7 of 12, and the other direction's by 0.13 eV on average (6% of the mean value), and by over 0.1 eV in 3 of 11. One ordered boundary or interface at 0 K isn't a real one, which is more disordered and has many routes.", "lab_check": "This sort missed its lab check, of activation energies in metals. Differences between guests in one metal were off by 0.41 eV, or 148% of their measured size. Differences between metals' self-diffusion were off by 0.50 eV, or 54% of their measured size. Most guests' measurements are of the triple product, which includes segregation, and were compared with the route's top over the guest in the perfect crystal. The median of three of our higher-energy boundaries stood for a polycrystal. Each was taken in its easiest direction, though a real polycrystal needs the harder ones too.", "clean_boundary": {"method": "r²SCAN", "crystal": "fcc", "sigma": 9, "disorientation_deg": 38.94, "energy_J_m2": 0.731, "excess_volume_A": 0.14, "work_of_separation_J_m2": 2.71, "roomiest_hole_radius_A": 1.91, "roomiest_hole_radius_in_the_bulk_A": 1.79, "repeat_in_coincidence_cells": 2, "found_by": "A search of 11,649 trials on interatomic potentials, ranked by the learned PET-MAD, varied the grains' slide, the boundary's number of atoms and its repeat, at the crystal's composition. r²SCAN relaxed the lowest candidates, and this is the lowest of those that ended soundly, or the simplest that ties with it. Another form lies within 3% of its energy. A candidate whose thin grains transformed to their middles fell lower, so this form is metastable in this cell."}, "doubts": ["Some of these results are doubtful; see the notes after them."], "in_the_perfect_crystal": [{"defect": "C on a site", "searched": {"PET-MAD": {"starts": 5, "forms": 1}, "r²SCAN": {"forms": 1}}, "forms": [{"form": "A", "C": {"neighbours_A": {"Cu": [1.89, 1.89, 1.89, 1.89, 2.04]}, "next_atom_beyond_those_A": 2.96, "Voronoi_volume_A3": 9.7, "from_the_nearest_Cu_site_A": 1.55, "Bader_charge_e": -0.89}, "over_the_lowest_form_eV": {"r²SCAN": 0.0}}], "lowest_form_over_the_lowest_state_of_C_here_eV": {"r²SCAN": 1.0, "PBEsol": 1.09, "RPBE": 0.93}}, {"defect": "C as an interstitial", "searched": {"PET-MAD": {"starts": 19, "forms": 1, "paths": 3}, "r²SCAN": {"forms": 1, "paths": 1}}, "forms": [{"form": "A", "C": {"neighbours_A": {"Cu": [1.9, 1.91, 1.91, 1.91, 1.91, 1.91]}, "next_atom_beyond_those_A": 3.13, "Voronoi_volume_A3": 6.9, "Bader_charge_e": -1.01}, "over_the_lowest_form_eV": {"r²SCAN": 0.0}}], "lowest_form_over_the_lowest_state_of_C_here_eV": {"r²SCAN": 0.0, "PBEsol": 0.0, "RPBE": 0.0}, "main_hops": [{"hop": 1, "between_forms": ["A", "A"], "atoms_that_move_A": [["C", 2.53]], "C_at_the_top": {"neighbours_A": {"Cu": [1.78, 1.78, 2.07, 2.07, 2.08, 2.08]}, "next_atom_beyond_those_A": 2.88, "Voronoi_volume_A3": 7.6, "Bader_charge_e": -0.94}, "top_over_its_two_ends_eV": {"r²SCAN": [1.16, 1.16]}, "top_over_the_lowest_form_eV": {"r²SCAN": 1.16}}], "lowest_route_in_any_direction": {"hops_in_a_repeat": 1, "repeat_A": 2.53, "highest_hop": 1, "migration_barrier_eV": {"r²SCAN": 1.16, "PBEsol": 1.2, "RPBE": 1.06}}}], "at_the_boundary": [{"defect": "C on a site", "searched": {"PET-MAD": {"starts": 42, "forms": 26}, "r²SCAN": {"forms": 2}}, "forms": [{"form": "A", "C": {"height_A": 0.12, "neighbours_A": {"Cu": [1.97, 1.99, 2.0, 2.04, 2.04, 2.13, 2.17]}, "next_atom_beyond_those_A": 2.93, "Voronoi_volume_A3": 8.8, "from_the_nearest_Cu_site_A": 1.76, "Bader_charge_e": -0.98}, "over_the_lowest_form_eV": {"r²SCAN": 0.0}}], "lowest_form_over_the_lowest_state_of_C_here_eV": {"r²SCAN": 0.67, "PBEsol": 0.75, "RPBE": 0.6}}, {"defect": "C as an interstitial", "searched": {"PET-MAD": {"starts": 158, "forms": 45, "paths": 192}, "r²SCAN": {"forms": 8, "paths": 7, "further_tops_looked_at": 6}}, "forms": [{"form": "A", "C": {"height_A": 0.17, "neighbours_A": {"Cu": [1.98, 1.98, 2.0, 2.0, 2.01, 2.01, 2.26, 2.39]}, "next_atom_beyond_those_A": 2.86, "Voronoi_volume_A3": 7.3, "Bader_charge_e": -1.04}, "over_the_lowest_form_eV": {"r²SCAN": 0.0}}, {"form": "B", "C": {"height_A": 2.24, "neighbours_A": {"Cu": [1.91, 1.93, 1.97, 1.97, 2.01, 2.02]}, "next_atom_beyond_those_A": 2.77, "Voronoi_volume_A3": 7.8, "Bader_charge_e": -0.99}, "over_the_lowest_form_eV": {"r²SCAN": 0.2}}, {"form": "C", "C": {"height_A": 2.39, "neighbours_A": {"Cu": [1.91, 1.91, 1.96, 1.96, 1.97, 1.98]}, "next_atom_beyond_those_A": 2.91, "Voronoi_volume_A3": 7.5, "Bader_charge_e": -0.99}, "over_the_lowest_form_eV": {"r²SCAN": 0.37}}, {"form": "D", "C": {"height_A": 2.4, "neighbours_A": {"Cu": [1.89, 1.89, 1.89, 1.89, 1.94, 2.02]}, "next_atom_beyond_those_A": 3.01, "Voronoi_volume_A3": 7.2, "Bader_charge_e": -1.01}, "over_the_lowest_form_eV": {"r²SCAN": 0.4}}, {"form": "E", "C": {"height_A": 2.49, "neighbours_A": {"Cu": [1.9, 1.91, 1.91, 1.91, 1.92, 1.93]}, "next_atom_beyond_those_A": 3.12, "Voronoi_volume_A3": 7.0, "Bader_charge_e": -1.0}, "over_the_lowest_form_eV": {"r²SCAN": 0.57}}, {"form": "F", "C": {"height_A": 2.59, "neighbours_A": {"Cu": [1.89, 1.89, 1.89, 1.9, 1.91, 1.94]}, "next_atom_beyond_those_A": 3.04, "Voronoi_volume_A3": 6.9, "Bader_charge_e": -1.01}, "over_the_lowest_form_eV": {"r²SCAN": 0.64}}, {"form": "G", "C": {"height_A": 2.49, "neighbours_A": {"Cu": [1.9, 1.9, 1.9, 1.9, 1.92, 1.92]}, "next_atom_beyond_those_A": 3.09, "Voronoi_volume_A3": 6.9, "Bader_charge_e": -1.0}, "over_the_lowest_form_eV": {"r²SCAN": 0.71}}], "lowest_form_over_the_lowest_state_of_C_here_eV": {"r²SCAN": 0.0, "PBEsol": 0.0, "RPBE": 0.0}, "main_hops": [{"hop": 1, "between_forms": ["B", "B"], "atoms_that_move_A": [["C", 2.51]], "C_at_the_top": {"height_A": 2.2, "neighbours_A": {"Cu": [1.89, 1.91, 2.0, 2.0, 2.16, 2.16]}, "next_atom_beyond_those_A": 2.48, "Voronoi_volume_A3": 8.0, "Bader_charge_e": -0.98}, "top_over_its_two_ends_eV": {"r²SCAN": [0.2, 0.2]}, "top_over_the_lowest_form_eV": {"r²SCAN": 0.41}}, {"hop": 2, "between_forms": ["G", "B"], "atoms_that_move_A": [["C", 2.75]], "C_at_the_top": {"height_A": 2.45, "neighbours_A": {"Cu": [1.88, 1.88, 1.88, 1.88, 1.99]}, "next_atom_beyond_those_A": 2.89, "Voronoi_volume_A3": 8.6, "Bader_charge_e": -0.91}, "top_over_its_two_ends_eV": {"r²SCAN": [0.46, 0.96]}, "top_over_the_lowest_form_eV": {"r²SCAN": 1.17}}, {"hop": 3, "between_forms": ["D", "E"], "atoms_that_move_A": [["C", 2.7]], "C_at_the_top": {"height_A": 2.46, "neighbours_A": {"Cu": [1.82, 1.82, 1.98, 1.98, 2.13, 2.22]}, "next_atom_beyond_those_A": 2.62, "Voronoi_volume_A3": 7.7, "Bader_charge_e": -0.96}, "top_over_its_two_ends_eV": {"r²SCAN": [1.04, 0.87]}, "top_over_the_lowest_form_eV": {"r²SCAN": 1.44}}, {"hop": 4, "between_forms": ["C", "E"], "atoms_that_move_A": [["C", 2.71]], "C_at_the_top": {"height_A": 2.52, "neighbours_A": {"Cu": [1.81, 1.81, 1.95, 1.99, 2.09, 2.29]}, "next_atom_beyond_those_A": 2.71, "Voronoi_volume_A3": 7.7, "Bader_charge_e": -0.95}, "top_over_its_two_ends_eV": {"r²SCAN": [1.29, 1.09]}, "top_over_the_lowest_form_eV": {"r²SCAN": 1.65}}, {"hop": 5, "between_forms": ["F", "G"], "atoms_that_move_A": [["C", 2.58]], "C_at_the_top": {"height_A": 2.49, "neighbours_A": {"Cu": [1.8, 1.81, 2.03, 2.05, 2.06, 2.1]}, "next_atom_beyond_those_A": 2.75, "Voronoi_volume_A3": 7.6, "Bader_charge_e": -0.96}, "top_over_its_two_ends_eV": {"r²SCAN": [1.07, 1.0]}, "top_over_the_lowest_form_eV": {"r²SCAN": 1.7}}], "lowest_route_along_[1-10]": {"hops_in_a_repeat": 1, "repeat_A": {"[1-10]": 2.53, "[11-2]": 0.0}, "highest_hop": 1, "migration_barrier_eV": {"r²SCAN": 0.41, "PBEsol": 0.44, "RPBE": 0.38}}, "lowest_route_along_[11-2]": {"highest_hop": 5, "migration_barrier_eV": {"r²SCAN": 1.7, "PBEsol": 1.77, "RPBE": 1.45}}}], "result": {"in the perfect crystal": {"carried_in_r²SCAN_by": "C as an interstitial", "activation_energy_eV": {"r²SCAN": 1.16, "PBEsol": 1.2, "RPBE": 1.06}}, "along [1-10]": {"carried_in_r²SCAN_by": "C as an interstitial", "activation_energy_eV": {"r²SCAN": 0.41, "PBEsol": 0.44, "RPBE": 0.38}}, "along [11-2]": {"carried_in_r²SCAN_by": "C as an interstitial", "activation_energy_eV": {"r²SCAN": 1.7, "PBEsol": 1.77, "RPBE": 1.45}}, "segregation_energy_eV_negative_if_bound": {"r²SCAN": -0.67, "PBEsol": -0.7, "RPBE": -0.48}, "easiest_top_over_the_lowest_state_in_the_perfect_crystal_eV": {"r²SCAN": -0.26, "PBEsol": -0.26, "RPBE": -0.1}, "easiest_direction_less_the_perfect_crystal_eV": {"r²SCAN": -0.75, "PBEsol": -0.76, "RPBE": -0.68}, "agreement": "The methods agree on the sign. In r²SCAN, PBEsol and RPBE the activation energy is lower along the boundary. They span 0.08 eV, or 11% of the largest.", "with_the_segregation_energy_counted": {"about": "That difference plus the segregation energy is the change in the activation energy of the flux of C, while it's dilute and in equilibrium with the perfect crystal. A strongly bound one soon fills its sites, and then gains less.", "easiest_direction_less_the_perfect_crystal_eV": {"r²SCAN": -1.42, "PBEsol": -1.46, "RPBE": -1.16}, "agreement": "The methods agree on the sign. In r²SCAN, PBEsol and RPBE that flux has a lower activation energy along the boundary. They span 0.30 eV, or 21% of the largest."}, "log10_rates": {"about": "The common logarithm of (kT/h) exp(−E/kT), per second, with that activation energy as E. The prefactor is assumed, and entropies and correlation are left out, so it may be off by a few powers of ten.", "at_100_C": {"easiest direction": {"r²SCAN": 7.4, "PBEsol": 6.9, "RPBE": 7.8, "spread": 0.9}, "perfect crystal": {"r²SCAN": -2.8, "PBEsol": -3.3, "RPBE": -1.4, "spread": 1.9}}, "at_400_C": {"easiest direction": {"r²SCAN": 10.1, "PBEsol": 9.9, "RPBE": 10.3, "spread": 0.4}, "perfect crystal": {"r²SCAN": 4.5, "PBEsol": 4.2, "RPBE": 5.2, "spread": 1.0}}}}, "structures": {"of": "C as an interstitial, at the boundary, relaxed in r²SCAN", "cell_A": [[7.5851, 0.0, 0.0], [0.0, 13.1378, 0.0], [0.0, 6.1468, 25.0538]], "boundary_at_z_A": 12.53, "symbols": "Cu Cu Cu Cu Cu Cu Cu Cu Cu Cu Cu Cu Cu Cu Cu Cu Cu Cu Cu Cu Cu Cu Cu Cu Cu Cu Cu Cu Cu Cu Cu Cu Cu Cu Cu Cu Cu Cu Cu Cu Cu Cu Cu Cu Cu Cu Cu Cu Cu Cu Cu Cu Cu Cu Cu Cu Cu Cu Cu Cu Cu Cu Cu Cu Cu Cu Cu Cu Cu Cu Cu Cu Cu Cu Cu Cu Cu Cu Cu Cu Cu Cu Cu Cu Cu Cu Cu Cu Cu Cu Cu Cu Cu Cu Cu Cu Cu Cu Cu Cu Cu Cu Cu Cu Cu Cu Cu Cu Cu Cu Cu Cu Cu Cu Cu Cu Cu Cu Cu Cu Cu Cu Cu Cu Cu Cu Cu Cu Cu Cu Cu Cu Cu Cu Cu Cu Cu Cu Cu Cu Cu Cu Cu Cu Cu Cu Cu Cu Cu Cu Cu Cu Cu Cu Cu Cu Cu Cu Cu Cu Cu Cu Cu Cu Cu Cu Cu Cu Cu Cu Cu Cu Cu Cu Cu Cu Cu Cu Cu Cu Cu Cu Cu Cu Cu Cu Cu Cu Cu Cu Cu Cu Cu Cu Cu Cu Cu Cu Cu Cu Cu Cu Cu Cu Cu Cu Cu Cu Cu Cu Cu Cu Cu Cu Cu Cu C", "lowest_form_A": [[1.9, 10.55, 0.31], [0.63, 3.9, 0.61], [0.63, 8.4, 0.72], [0.63, 12.74, 0.75], [1.9, 6.12, 0.78], [1.9, 1.79, 0.84], [0.63, 15.67, 23.06], [1.9, 9.43, 23.23], [0.63, 18.06, 23.55], [0.63, 11.55, 23.76], [1.9, 13.73, 23.87], [0.63, 7.41, 23.9], [4.42, 10.55, 0.31], [3.16, 3.9, 0.61], [3.16, 8.4, 0.72], [3.16, 12.74, 0.75], [4.42, 6.12, 0.78], [4.42, 1.79, 0.84], [3.16, 15.67, 23.06], [4.42, 9.43, 23.23], [3.16, 18.06, 23.55], [3.16, 11.55, 23.76], [4.42, 13.73, 23.87], [3.16, 7.41, 23.9], [6.95, 10.55, 0.31], [5.69, 3.9, 0.61], [5.69, 8.4, 0.72], [5.69, 12.74, 0.75], [6.95, 6.12, 0.78], [6.95, 1.79, 0.84], [5.69, 15.67, 23.06], [6.95, 9.43, 23.23], [5.69, 18.06, 23.55], [5.69, 11.55, 23.76], [6.95, 13.73, 23.87], [5.69, 7.41, 23.9], [0.63, 9.9, 2.62], [1.9, 12.03, 2.74], [1.9, 7.67, 2.76], [1.9, 3.3, 2.78], [0.63, 5.45, 2.81], [0.63, 1.09, 2.83], [1.9, 9.16, 4.75], [0.64, 11.32, 4.78], [0.64, 6.95, 4.82], [1.9, 13.51, 4.84], [0.64, 2.58, 4.86], [1.9, 4.75, 4.88], [0.64, 8.43, 6.84], [1.9, 10.6, 6.85], [0.64, 12.8, 6.84], [1.9, 6.24, 6.89], [1.9, 1.85, 6.91], [0.64, 4.02, 6.97], [1.91, 12.1, 8.86], [1.91, 7.73, 8.91], [0.64, 9.89, 8.96], [0.64, 5.52, 8.94], [0.64, 14.28, 8.93], [1.91, 3.26, 9.1], [0.65, 11.44, 10.87], [0.65, 7.08, 10.94], [1.95, 13.63, 10.92], [1.91, 4.81, 10.96], [1.91, 9.3, 11.17], [0.64, 15.86, 11.46], [1.96, 11.76, 12.9], [0.64, 5.53, 12.88], [1.91, 7.7, 13.02], [1.94, 14.39, 13.25], [0.65, 9.8, 13.6], [1.91, 3.62, 13.78], [0.64, 12.74, 14.72], [1.9, 6.08, 14.87], [0.64, 15.13, 15.3], [1.91, 8.47, 15.34], [1.9, 10.88, 15.76], [0.64, 4.33, 15.98], [1.9, 13.42, 16.72], [0.64, 6.86, 16.84], [0.64, 9.26, 17.36], [1.9, 15.81, 17.38], [0.64, 11.64, 17.9], [1.9, 5.1, 18.03], [0.64, 14.15, 18.78], [1.9, 7.61, 18.89], [0.64, 16.57, 19.43], [1.9, 9.98, 19.43], [1.9, 12.38, 19.94], [0.63, 5.83, 20.07], [1.9, 14.94, 20.84], [0.64, 8.37, 21.02], [0.63, 10.76, 21.46], [1.9, 17.27, 21.51], [0.64, 13.16, 21.9], [1.9, 6.53, 22.05], [3.16, 9.9, 2.62], [4.43, 12.03, 2.74], [4.43, 7.67, 2.76], [4.43, 3.3, 2.79], [3.16, 5.45, 2.81], [3.16, 1.09, 2.83], [4.43, 9.16, 4.75], [3.17, 11.32, 4.78], [3.17, 6.95, 4.82], [4.43, 13.51, 4.83], [3.17, 2.58, 4.86], [4.43, 4.75, 4.88], [3.17, 8.43, 6.84], [4.43, 10.6, 6.85], [3.17, 12.8, 6.85], [4.43, 6.24, 6.89], [4.43, 1.85, 6.91], [3.17, 4.02, 6.97], [4.44, 12.1, 8.86], [4.44, 7.73, 8.91], [3.17, 9.87, 8.94], [3.17, 5.52, 8.93], [3.18, 14.28, 8.94], [4.44, 3.28, 9.09], [3.2, 11.4, 10.85], [3.17, 7.07, 10.94], [4.44, 13.6, 10.96], [4.44, 4.81, 10.96], [4.44, 9.28, 11.15], [3.18, 15.82, 11.45], [4.44, 11.82, 12.88], [3.17, 5.53, 12.88], [4.43, 7.7, 13.02], [4.44, 14.35, 13.24], [3.18, 9.81, 13.6], [4.43, 3.6, 13.74], [3.19, 12.73, 14.75], [4.43, 6.07, 14.87], [3.17, 15.12, 15.29], [4.44, 8.46, 15.35], [4.43, 10.86, 15.78], [3.17, 4.32, 15.98], [4.44, 13.42, 16.74], [3.17, 6.85, 16.84], [3.17, 9.26, 17.37], [4.43, 15.82, 17.38], [3.16, 11.64, 17.9], [4.43, 5.1, 18.03], [3.16, 14.15, 18.78], [4.43, 7.61, 18.88], [3.16, 16.57, 19.43], [4.43, 9.98, 19.43], [4.43, 12.38, 19.94], [3.16, 5.83, 20.07], [4.43, 14.94, 20.84], [3.16, 8.37, 21.02], [3.16, 10.76, 21.46], [4.42, 17.27, 21.51], [3.16, 13.16, 21.9], [4.42, 6.53, 22.05], [5.69, 9.9, 2.62], [6.95, 12.03, 2.74], [6.96, 7.67, 2.76], [6.96, 3.3, 2.78], [5.69, 5.45, 2.81], [5.69, 1.09, 2.83], [6.96, 9.16, 4.75], [5.69, 11.32, 4.78], [5.7, 6.95, 4.82], [6.96, 13.51, 4.84], [5.7, 2.58, 4.86], [6.96, 4.75, 4.88], [5.7, 8.43, 6.84], [6.96, 10.6, 6.85], [5.7, 12.8, 6.85], [6.96, 6.23, 6.89], [6.96, 1.85, 6.91], [5.7, 4.02, 6.96], [6.96, 12.1, 8.86], [6.97, 7.73, 8.91], [5.7, 9.87, 8.94], [5.7, 5.52, 8.93], [5.7, 14.28, 8.94], [6.96, 3.26, 9.1], [5.68, 11.4, 10.84], [5.71, 7.07, 10.94], [6.93, 13.63, 10.92], [6.96, 4.81, 10.96], [6.97, 9.3, 11.16], [5.69, 15.81, 11.46], [6.92, 11.75, 12.9], [5.7, 5.53, 12.88], [6.96, 7.71, 13.02], [6.93, 14.38, 13.25], [5.69, 9.81, 13.6], [6.96, 3.62, 13.77], [5.68, 12.72, 14.75], [6.96, 6.08, 14.87], [5.7, 15.12, 15.29], [6.97, 8.47, 15.34], [6.96, 10.88, 15.76], [5.69, 4.32, 15.98], [6.97, 13.42, 16.72], [5.7, 6.85, 16.84], [5.7, 9.26, 17.37], [6.96, 15.81, 17.38], [5.7, 11.64, 17.9], [6.96, 5.1, 18.04], [5.7, 14.15, 18.78], [6.96, 7.61, 18.89], [5.69, 16.57, 19.43], [6.96, 9.98, 19.43], [6.96, 12.38, 19.94], [5.69, 5.83, 20.07], [6.96, 14.94, 20.84], [5.69, 8.37, 21.02], [5.69, 10.76, 21.46], [6.95, 17.27, 21.51], [5.69, 13.16, 21.9], [6.95, 6.53, 22.05], [0.65, 13.14, 12.36]], "top_of_the_easiest_route_A": [[1.9, 10.55, 0.31], [0.63, 3.9, 0.61], [0.63, 8.4, 0.72], [0.63, 12.74, 0.75], [1.9, 6.12, 0.78], [1.9, 1.79, 0.84], [0.63, 15.67, 23.06], [1.9, 9.43, 23.23], [0.63, 18.06, 23.55], [0.63, 11.55, 23.76], [1.9, 13.73, 23.87], [0.63, 7.41, 23.9], [4.42, 10.55, 0.31], [3.16, 3.9, 0.61], [3.16, 8.4, 0.72], [3.16, 12.74, 0.75], [4.42, 6.12, 0.78], [4.42, 1.79, 0.84], [3.16, 15.67, 23.06], [4.42, 9.43, 23.23], [3.16, 18.06, 23.55], [3.16, 11.55, 23.76], [4.42, 13.73, 23.87], [3.16, 7.41, 23.9], [6.95, 10.55, 0.31], [5.69, 3.9, 0.61], [5.69, 8.4, 0.72], [5.69, 12.74, 0.75], [6.95, 6.12, 0.78], [6.95, 1.79, 0.84], [5.69, 15.67, 23.06], [6.95, 9.43, 23.23], [5.69, 18.06, 23.55], [5.69, 11.55, 23.76], [6.95, 13.73, 23.87], [5.69, 7.41, 23.9], [0.64, 9.88, 2.63], [1.9, 12.01, 2.73], [1.91, 7.65, 2.76], [1.91, 3.28, 2.78], [0.64, 5.43, 2.8], [0.64, 1.07, 2.83], [1.91, 9.12, 4.75], [0.65, 11.29, 4.78], [0.65, 6.92, 4.81], [1.92, 13.48, 4.81], [0.66, 2.54, 4.85], [1.92, 4.71, 4.88], [0.65, 8.39, 6.84], [1.92, 10.54, 6.84], [0.66, 12.75, 6.83], [1.92, 6.19, 6.87], [1.94, 1.81, 6.88], [0.69, 3.96, 7.0], [1.94, 12.03, 8.84], [1.91, 7.7, 8.91], [0.66, 9.84, 8.96], [0.65, 5.47, 8.92], [0.68, 14.2, 8.9], [2.02, 3.14, 9.24], [0.69, 11.46, 10.85], [0.63, 7.1, 10.94], [2.03, 13.78, 10.95], [1.86, 4.88, 10.94], [1.93, 9.32, 11.17], [0.57, 15.9, 11.62], [1.91, 11.93, 12.84], [0.6, 5.53, 12.88], [1.88, 7.74, 13.03], [1.82, 14.38, 13.31], [0.64, 9.89, 13.58], [1.84, 3.66, 13.93], [0.62, 12.73, 14.74], [1.87, 6.1, 14.88], [0.58, 15.12, 15.34], [1.91, 8.5, 15.33], [1.89, 10.89, 15.79], [0.6, 4.35, 16.03], [1.88, 13.42, 16.74], [0.62, 6.87, 16.84], [0.63, 9.27, 17.37], [1.87, 15.82, 17.4], [0.62, 11.64, 17.92], [1.88, 5.12, 18.06], [0.62, 14.15, 18.79], [1.89, 7.61, 18.89], [0.62, 16.58, 19.44], [1.89, 9.98, 19.43], [1.88, 12.38, 19.95], [0.62, 5.84, 20.08], [1.89, 14.94, 20.85], [0.63, 8.38, 21.03], [0.62, 10.76, 21.46], [1.89, 17.28, 21.52], [0.63, 13.16, 21.9], [1.89, 6.53, 22.06], [3.17, 9.88, 2.62], [4.43, 12.0, 2.73], [4.43, 7.65, 2.76], [4.44, 3.28, 2.78], [3.17, 5.43, 2.8], [3.17, 1.06, 2.82], [4.44, 9.12, 4.75], [3.18, 11.27, 4.76], [3.18, 6.91, 4.81], [4.45, 13.47, 4.81], [3.19, 2.54, 4.84], [4.45, 4.71, 4.88], [3.18, 8.38, 6.83], [4.45, 10.54, 6.84], [3.19, 12.71, 6.79], [4.45, 6.19, 6.88], [4.49, 1.81, 6.85], [3.2, 3.97, 6.96], [4.48, 12.0, 8.84], [4.44, 7.69, 8.91], [3.18, 9.83, 8.95], [3.16, 5.5, 8.91], [3.24, 14.11, 8.77], [4.52, 3.24, 9.06], [3.19, 11.44, 10.85], [3.17, 7.1, 10.95], [4.53, 13.59, 10.98], [4.41, 4.86, 10.92], [4.46, 9.32, 11.17], [3.09, 16.09, 11.92], [4.44, 11.88, 12.86], [3.14, 5.52, 12.89], [4.4, 7.73, 13.03], [4.39, 14.37, 13.3], [3.16, 9.89, 13.58], [4.42, 3.66, 13.92], [3.15, 12.73, 14.74], [4.4, 6.1, 14.88], [3.13, 15.13, 15.33], [4.43, 8.5, 15.33], [4.42, 10.88, 15.78], [3.14, 4.36, 16.04], [4.41, 13.42, 16.74], [3.15, 6.88, 16.84], [3.16, 9.27, 17.37], [4.4, 15.82, 17.4], [3.15, 11.64, 17.91], [4.41, 5.12, 18.06], [3.14, 14.15, 18.78], [4.42, 7.61, 18.89], [3.15, 16.58, 19.44], [4.42, 9.98, 19.43], [4.41, 12.38, 19.95], [3.15, 5.84, 20.08], [4.42, 14.94, 20.85], [3.16, 8.38, 21.02], [3.14, 10.76, 21.46], [4.42, 17.28, 21.52], [3.16, 13.16, 21.9], [4.42, 6.53, 22.06], [5.7, 9.88, 2.63], [6.96, 12.01, 2.74], [6.96, 7.65, 2.76], [6.97, 3.28, 2.78], [5.7, 5.43, 2.8], [5.7, 1.06, 2.82], [6.97, 9.12, 4.75], [5.7, 11.29, 4.78], [5.71, 6.91, 4.81], [6.97, 13.48, 4.83], [5.72, 2.55, 4.84], [6.99, 4.71, 4.88], [5.71, 8.38, 6.84], [6.97, 10.55, 6.85], [5.72, 12.76, 6.84], [6.98, 6.2, 6.88], [7.0, 1.82, 6.9], [5.74, 3.98, 6.96], [6.99, 12.05, 8.86], [6.97, 7.69, 8.9], [5.72, 9.82, 8.96], [5.71, 5.49, 8.91], [5.77, 14.22, 8.92], [7.05, 3.22, 9.13], [5.74, 11.43, 10.86], [5.7, 7.09, 10.94], [7.06, 13.65, 10.97], [6.92, 4.82, 10.95], [6.99, 9.33, 11.18], [5.64, 15.82, 11.47], [6.97, 11.89, 12.85], [5.66, 5.54, 12.88], [6.94, 7.73, 13.03], [6.89, 14.38, 13.26], [5.7, 9.87, 13.59], [6.92, 3.63, 13.81], [5.68, 12.73, 14.74], [6.93, 6.09, 14.87], [5.66, 15.12, 15.33], [6.97, 8.49, 15.34], [6.94, 10.88, 15.79], [5.67, 4.34, 16.02], [6.94, 13.42, 16.75], [5.68, 6.87, 16.84], [5.69, 9.26, 17.37], [6.93, 15.82, 17.41], [5.67, 11.64, 17.92], [6.94, 5.12, 18.06], [5.67, 14.15, 18.79], [6.95, 7.61, 18.89], [5.68, 16.58, 19.44], [6.94, 9.98, 19.43], [6.94, 12.38, 19.95], [5.68, 5.84, 20.08], [6.94, 14.94, 20.85], [5.69, 8.38, 21.03], [5.67, 10.76, 21.46], [6.95, 17.28, 21.52], [5.68, 13.16, 21.9], [6.95, 6.53, 22.06], [3.53, 2.06, 10.32]]}, "notes_on_the_results": {"doubts": ["For C as an interstitial, at the boundary: the host can rebuild around it into a structure that is 1.16 eV lower in r²SCAN, at the relaxations' settings. That was set aside, so its forms here are only metastable, and a route through rebuilt ones might have a lower top."]}, "run_times": ["search for forms and paths on the learned potential PET-MAD, 11 runs (108 to 217 atoms): 3 to 562 s each on 8 vCPUs (AMD EPYC, Intel Xeon).", "search for forms and paths on the learned potential PET-MAD (217 atoms): 5,280 s on 16 vCPUs (Intel Xeon).", "force constants on the learned potential PET-MAD, from which DFT's optimiser starts, 9 runs (216 to 217 atoms): 78 to 280 s each on 8 vCPUs (AMD EPYC, Intel Xeon).", "r²SCAN relaxations of forms, paths and saddles in the DFT code, 11 runs (216 to 217 atoms): 10 to 91 s each on one H100.", "r²SCAN single point, with a search for lower electronic states, in the DFT code, 16 runs (108 to 217 atoms): 36 to 93 s each on one H100.", "PBEsol stresses of the perfect crystal, for its lattice, in the DFT code (1 atoms): 4 s on 16 vCPUs (AMD EPYC).", "PBEsol single point, with a search for lower electronic states, in the DFT code, 5 runs (216 to 217 atoms): 28 to 41 s each on one H100.", "RPBE stresses of the perfect crystal, for its lattice, in the DFT code (1 atoms): 5 s on 16 vCPUs (AMD EPYC).", "RPBE single point, with a search for lower electronic states, in the DFT code, 5 runs (216 to 217 atoms): 30 to 34 s each on one H100.", "r²SCAN single point, with a search for lower electronic states, in the DFT code (216 atoms): 69 s on one H200.", "PBEsol single point, with a search for lower electronic states, in the DFT code (216 atoms): 311 s on 32 vCPUs (AMD EPYC).", "RPBE single point, with a search for lower electronic states, in the DFT code (216 atoms): 420 s on 32 vCPUs (AMD EPYC).", "r²SCAN relaxations of forms, paths and saddles in the DFT code, 3 runs (108 to 109 atoms): 204 to 756 s each on 8 vCPUs (AMD EPYC, Intel Xeon).", "PBEsol single point, with a search for lower electronic states, in the DFT code, 4 runs (108 to 109 atoms): 364 to 705 s each on 8 vCPUs (AMD EPYC, AMD EPYC 9755, Intel Xeon).", "RPBE single point, with a search for lower electronic states, in the DFT code, 4 runs (108 to 109 atoms): 389 to 786 s each on 8 vCPUs (AMD EPYC, AMD EPYC 9755).", "r²SCAN single point, with a search for lower electronic states, in the DFT code (108 atoms): 371 s on 16 vCPUs (AMD EPYC)."]}